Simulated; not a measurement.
{"formula": "PaTiO4", "space_group": "P2/c", "property": "altermagnetism and spin splitting", "method": {"name": "r²SCAN", "program": "dft", "known_error": "Its classing of a given order agreed with a second analysis for all 137 antiferromagnets in our tests, so it is as sure as the calculated order and structure."}, "notes": ["The values leave out spin–orbit coupling.", "The remaining notes are on the crystal's structure and ground state.", "Few compounds of Pa have been made, so a missing competing phase is likelier than usual.", "r²SCAN can choose the wrong magnetic order, or give one to a crystal that really has none."], "caution": "The crystal's structure or ground state is in some doubt; see the notes after the results.", "values": {"is_altermagnet": false, "largest_spin_moment_within_a_sphere_μB": 0.46}, "structure": {"cell": {"a": 5.083, "b": 5.391, "c": 5.294, "beta": 97.98}, "sites": [["Pa", "2e", 0, 0.2372, 0.25], ["Ti", "2f", 0.5, 0.6857, 0.25], ["O", "4g", 0.2383, 0.0749, 0.5997], ["O", "4g", 0.2561, 0.4415, 0.9889]], "relaxed_in": "r²SCAN", "starting_structure": "a guess, made by putting other elements into another crystal's structure, and relaxing or resizing it with learned potentials"}, "ground_state": {"method": "r²SCAN", "program": "dft", "energy_above_hull_meV_per_atom": 0, "magnetic_order": "antiferromagnetic"}, "notes_on_the_results": {"notes": ["In the calculated order, spins are parallel out to 4.30 Å, and opposed in all of the Ti–Ti pairs at 5.08 Å and in none at 5.29 Å. The real crystal's pattern can be another.", "It isn't an altermagnet, since a translation takes one spin's atoms to the other's, which makes the two spins' bands the same at every k-point. None of the orders that were searched is one.", "The remaining notes are on the crystal's structure and ground state.", "Without a U, the gap in r²SCAN of a compound with moments on an open d shell can be several times too narrow."]}}